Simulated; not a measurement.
{"title": "Diffusion of Zn through ordered TiTaN₂, as an interstitial", "series": ["Guests in ordered TiTaN₂, between the sites", "Zn in conducting nitrides, between the sites"], "method": "Plane-wave PAW DFT in our DFT code, in a neutral periodic cell of the ideal crystal, of fixed size, at 0 K, with no zero-point energy or spin–orbit coupling. The learned potential PET-OMat-S 1.0 proposed starting structures, and gives none of the values. r²SCAN relaxed them with quicker settings: a 2×2×2 k-mesh, a smearing of 0.2 eV, coarser grids, larger cores for a host's late metals, and plane waves that fade out around 390 eV. r²SCAN's energies are single points at those structures, on a 6×6×6 mesh (interpolated from a coarser one) with that cutoff at 510 eV and a search for lower electronic and magnetic states, and are extrapolated from a smearing of 0.1 eV to none. PBEsol, RPBE and optB86b-vdW gave single points on the coarse mesh, with spin only where r²SCAN has moments and with those structures stretched to each one's own lattice, and take r²SCAN's correction for the mesh. Tantalum has 13 valence electrons.", "search": "The potential found 24 forms and tried 74 paths between them. r²SCAN then made 21 relaxations, screened the saddles that could matter by single points, and made 5 climbing-image elastic bands, from bent starts. No saddle's vibrations were calculated. The search lets the guest push out a host atom that stays near, but adds no other defect to the ideal crystal. This is diffusion through the perfect lattice, while in a real film grain boundaries are often much faster.", "definitions": "The migration barrier is the highest saddle of the lowest path found on which the guest can travel without end, over the defect's lowest form. The highest saddle over the guest's own element is the solution energy plus the barrier. The guest comes from hexagonal close-packed Zn. A relaxation volume is by how much the defect would swell the crystal at a fixed shape (which the bulk modulus also assumes), and directions are on the conventional cell's three axes.", "known_errors": "Interstitials' barriers in compounds haven't been checked against measurements. In tests, a final mesh 1.6 times as dense moved 9 barriers by 0.01 eV on average (0.4% of their size, and 0.03 eV at most), and 21 vacancies' formation energies by 0.03 eV on average (1.4% of their size, and 0.13 eV at most). Cells of twice the size moved 14 barriers by 0.09 eV on average (3.0% of their size, and 0.39 eV at most), and 12 vacancies' formation energies by 0.07 eV on average (2.3% of their size, and 0.29 eV at most). VASP in our DFT code's place moved 7 barriers by 0.01 eV on average (0.3% of their size, and 0.02 eV at most), and 4 vacancies' formation energies by 0.01 eV on average (0.3% of their size, and 0.02 eV at most). The search can miss a lower path or form. Of 53 routes that a test searched again, twice as hard and with other potentials, 4 ended with a saddle or a resting form over 0.1 eV lower, and 2 with one that much higher, by up to 23% of the barrier. ", "host": {"name": "ordered TiTaN₂", "structure": "rock salt with its two metals in the γ-LiFeO₂ order, as a model of the random alloy", "space_group": "I4_1/amd (141)", "r²SCAN lattice constants, Å": [4.319, 4.319, 8.647], "r²SCAN bulk modulus, GPa": 322, "supercell": "128 sites, at least 12.22 Å from their images", "formation energy, eV per atom": {"r²SCAN": -1.5, "PBEsol": -1.53, "RPBE": -1.12, "optB86b-vdW": -1.53}, "r²SCAN mean Bader charges, e": {"Ti": 1.74, "Ta": 2.06, "N": -1.9}}, "values": {"migration barrier, eV": {"r²SCAN": 0.84, "PBEsol": 0.7, "RPBE": 0.62, "optB86b-vdW": 0.66}, "solution energy, eV": {"r²SCAN": 8.63, "PBEsol": 9.28, "RPBE": 8.8, "optB86b-vdW": 9.06}, "highest saddle over the guest's own element, eV": {"r²SCAN": 9.47, "PBEsol": 9.98, "RPBE": 9.41, "optB86b-vdW": 9.72}, "directions": "That barrier is for travel along [1 0 0] or any equivalent.", "migration barrier in all three dimensions, eV": {"r²SCAN": 0.92, "PBEsol": 0.8, "RPBE": 0.74, "optB86b-vdW": 0.77}, "agreement": "r²SCAN, PBEsol, RPBE and optB86b-vdW put the migration barrier from 0.62 to 0.84 eV, a spread of 26% of r²SCAN's value."}, "rates": {"about": "Each is log₁₀ of a rate in s⁻¹, as ν exp(−E/kT) with that functional's energy. ν is 3.5 THz, the frequency in a sine-shaped well of the limiting hop's r²SCAN height, length and mass. That leaves out the entropy and the number of equivalent hops, which can add two or more decades, and an error of 0.1 eV is 0.75 decades at 400 °C.", "one interstitial's passages over the highest saddle": {"100 °C": {"r²SCAN": 1.2, "PBEsol": 3.0, "RPBE": 4.2, "optB86b-vdW": 3.6}, "400 °C": {"r²SCAN": 6.2, "PBEsol": 7.3, "RPBE": 7.9, "optB86b-vdW": 7.6}, "800 °C": {"r²SCAN": 8.6, "PBEsol": 9.2, "RPBE": 9.7, "optB86b-vdW": 9.4}}}, "the lowest form, in r²SCAN": {"form": "The guest lies off the sites, 1.71 Å from the nearest.", "guest's nearest atoms' distances, Å": {"N": [1.87, 1.87, 1.99, 1.99], "Ti": [2.26, 2.26], "Ta": [2.42, 2.42]}, "guest's Bader charge, e": 0.86, "guest's Bader volume, Å³": 7.6, "guest's moment, μB": 0.0, "relaxation volume, Å³": 20.7, "atoms around the guest (x y z from it, Å)": "N 1.20 -0.83 -1.17; N -1.20 -0.83 1.17; N 1.05 1.31 1.07; N -1.05 1.31 -1.07; Ti -1.44 -1.02 -1.42; Ti 1.43 -1.02 1.42; Ta 1.29 1.59 -1.30; Ta -1.29 1.59 1.30; N -1.07 -2.98 -1.07; N 1.07 -2.98 1.07; Ta 1.12 -3.04 -1.15; Ta -1.12 -3.04 1.15"}, "the highest saddle, in r²SCAN": {"on a hop in which": "the guest moves 2.16 Å", "guest's nearest atoms' distances, Å": {"N": [1.83, 1.86, 2.22, 2.24], "Ti": [2.17]}, "guest's Bader charge, e": 0.81, "guest's Bader volume, Å³": 8.4, "guest's moment, μB": 0.0, "relaxation volume, Å³": 20.8, "atoms around the guest (x y z from it, Å)": "N -0.82 0.01 -1.64; N 1.65 0.01 0.85; Ti -1.52 0.01 1.54; N -0.79 -1.92 0.81; N -0.79 1.94 0.81; Ta 1.70 0.01 -1.68; Ti -0.78 -2.26 -1.40; Ti -0.77 2.27 -1.40; Ta 1.44 -2.25 0.80; Ta 1.43 2.27 0.80; N 1.40 -2.08 -1.40; N 1.40 2.09 -1.40; N -0.65 0.01 3.21; N -3.22 0.01 0.71; Ti 1.48 0.01 2.99; Ta -3.01 0.01 -1.48"}, "path": {"about": "Energies here are r²SCAN's with the quicker settings, over form A, which is the lowest with the final ones. These hops can be repeated without end, and each round advances the guest by 2.16 Å along [1 0 0] on average.", "forms": {"A": {"energy, eV": 0.0, "form": "The guest lies off the sites, 1.71 Å from the nearest."}}, "hops": [{"from": "A", "to": "A", "in which": "the guest moves 2.16 Å", "top, eV": 0.81}]}, "run_times": ["r²SCAN relaxation of the perfect supercell, in our DFT code (128 atoms): 82 s on 16 vCPUs (AMD EPYC).", "r²SCAN single points at the full cutoff, on the fine mesh with a search for lower electronic states, and on the coarse mesh, in our DFT code (128 atoms): 733 s on 32 vCPUs (AMD EPYC).", "single points in PBEsol, RPBE, optB86b-vdW, in our DFT code (128 atoms): 118 s on 8 vCPUs (AMD EPYC).", "relaxations of a reference crystal or molecule in each functional, in our DFT code, 10 runs (1 to 8 atoms): 5 to 110 s each on 8 vCPUs (AMD EPYC).", "a search for forms and paths with the learned potential PET-OMat-S 1.0, which only proposes structures (129 atoms): 1,792 s on 8 vCPUs (AMD EPYC).", "a stretch of the search for the lowest path, which is many r²SCAN relaxations and elastic bands, in our DFT code (129 atoms): 199 s on one H100.", "r²SCAN single points at the full cutoff, on the fine mesh with a search for lower electronic states, and on the coarse mesh, in our DFT code, 3 runs (129 atoms): 45 to 47 s each on one H100.", "single points in PBEsol, RPBE, optB86b-vdW, in our DFT code (129 atoms): 23 s on one H100."]}